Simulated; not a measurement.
{"formula": "Ti5Ge3N", "space_group": "P6_3/mcm", "property": "Bader charges", "method": {"name": "r²SCAN, with Bader's analysis of the density", "program": "our DFT code", "known_error": "In our tests on over 100 crystals, our DFT code's and VASP's mean charges of an element differed by 0.01 e in the median, and by about 0.3 e at most, in perchlorates, where our DFT code's match a calculation with all the electrons."}, "notes": ["Sites are numbered by element in the order of the structure's list, and are given only where an element's atoms differ by 0.05 e or more.", "A Bader charge is not an oxidation state: in a salt it's usually smaller, and in an alloy it also counts how the atoms share the space.", "Our own script averages the atoms' charges, and gives any maximum of the density on a bond between two like atoms of a non-metal or metalloid to those atoms.", "Electrons between the atoms, as in an electride, count as an atom's unless the density has a maximum there."], "structure": {"cell": {"a": 7.497, "c": 5.238}, "sites": [["Ti", "4d", "1/3", "2/3", 0], ["Ti", "6g", 0.226, 0, 0.25], ["Ge", "6g", 0.5931, 0, 0.25], ["N", "2b", 0, 0, 0]], "relaxed_in": "r²SCAN", "starting_structure": "a guess, made by putting other elements into another crystal's structure, and relaxing or resizing it with learned potentials"}, "values": {"mean_charges_e": {"Ti": 1.32, "Ge": -1.62, "N": -1.75}, "charges_of_unlike_sites_e": {"Ti1": 1.12, "Ti2": 1.45}, "mean_basin_volumes_Å3": {"Ti": 10.2, "Ge": 21.7, "N": 11.1}}, "ground_state": {"method": "r²SCAN", "program": "our DFT code", "energy_above_hull_meV_per_atom": 0, "magnetic_order": "none"}, "run_times": {"this_property": ["Our DFT code, r²SCAN single point with Bader charges (18 atoms, 490 k-points): 13 s on 16 vCPUs (AMD EPYC)."]}}